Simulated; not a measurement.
{"series": "Paramagnetic defects on a site of O in rock-salt MgO, at the charge +2", "what_changes": "what is there (a small v is a vacancy)", "about": "These values are gathered from the members' own records, and the series may have further members that aren't given here. A pair of members is compared in the methods that have both. The methods disagree on it if two put it in opposite orders, each by more than any stated margin, and it's otherwise too close to tell if one is within that margin. Signs are counted likewise. A percentage is null where the mean size is within the margin. Agreement between methods doesn't show that they're right.", "quantities": [{"quantity": "the principal hyperfine coupling of ²⁵Mg, for the shell and along the axis where it's largest in HSE06, in MHz", "methods_and_checks": ["These are calculated by DFT in VASP, in HSE06, a dielectric-dependent PBE0, r²SCAN and PBEsol, all at HSE06's static structure, with no spin–orbit coupling. Even in the hybrids, a small isotropic part can be off by tens of per cent or more for that reason, as each record's tests on radicals show. Each cell has one k-point. For the same spin density a coupling goes as 1/S. Against measured couplings, HSE06's median error in size was 7% for nuclei other than transition-metal guests' own, which passed our check, and 39% for those, which missed it: d³ and d⁵ ions were too small, and the d⁷ and d⁸ ions of Co, Ni and Cu too large."], "members": [{"member": "C_O, S = 1", "note": "never the lowest charge", "HSE06": -7.19, "DD-PBE0": -7.16, "r²SCAN": -6.86, "PBEsol": -7.48}, {"member": "N_O, S = 1/2", "note": "never the lowest charge", "HSE06": -2.7, "DD-PBE0": -2.86, "r²SCAN": -2.2, "PBEsol": -2.61}, {"member": "P_O, S = 1/2", "note": "never the lowest charge", "HSE06": -13.2, "DD-PBE0": -13.7, "r²SCAN": -12.8, "PBEsol": -12.3}], "agreement": {"margin": 1.0, "all methods": {"on_each_member's_sign": {"agree": 3, "disagree": 0}, "on_each_pair's_order": {"agree": 3, "disagree": 0}}, "DD-PBE0 against HSE06": {"on_each_member's_sign": {"agree": 3, "disagree": 0}, "on_each_pair's_order": {"agree": 3, "disagree": 0}, "mean_difference": -0.21, "mean_absolute_difference_as_percent_of_the_mean_size": 3.0, "mean_absolute_difference_in_changes_between_members_as_percent_of_their_mean_size": 5.0}, "r²SCAN against HSE06": {"on_each_member's_sign": {"agree": 3, "disagree": 0}, "on_each_pair's_order": {"agree": 3, "disagree": 0}, "mean_difference": 0.41, "mean_absolute_difference_as_percent_of_the_mean_size": 5.3, "mean_absolute_difference_in_changes_between_members_as_percent_of_their_mean_size": 1.6}, "PBEsol against HSE06": {"on_each_member's_sign": {"agree": 3, "disagree": 0}, "on_each_pair's_order": {"agree": 3, "disagree": 0}, "mean_difference": 0.233, "mean_absolute_difference_as_percent_of_the_mean_size": 5.5, "mean_absolute_difference_in_changes_between_members_as_percent_of_their_mean_size": 11.3}}}, {"quantity": "the principal hyperfine coupling of ¹⁷O, for the shell and along the axis where it's largest in HSE06, in MHz", "methods_and_checks": ["These are calculated by DFT in VASP, in HSE06, a dielectric-dependent PBE0, r²SCAN and PBEsol, all at HSE06's static structure, with no spin–orbit coupling. Even in the hybrids, a small isotropic part can be off by tens of per cent or more for that reason, as each record's tests on radicals show. Each cell has one k-point. For the same spin density a coupling goes as 1/S. Against measured couplings, HSE06's median error in size was 7% for nuclei other than transition-metal guests' own, which passed our check, and 39% for those, which missed it: d³ and d⁵ ions were too small, and the d⁷ and d⁸ ions of Co, Ni and Cu too large."], "members": [{"member": "C_O, S = 1", "note": "never the lowest charge", "HSE06": -25.8, "DD-PBE0": -28.3, "r²SCAN": -35.4, "PBEsol": -16.0}, {"member": "N_O, S = 1/2", "note": "never the lowest charge", "HSE06": -61.8, "DD-PBE0": -63.0, "r²SCAN": -67.4, "PBEsol": -53.3}, {"member": "P_O, S = 1/2", "note": "never the lowest charge"}]}]}